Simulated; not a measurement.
{"formula": "ScZrGa4", "space_group": "Imm2", "property": "Bader charges", "method": {"name": "r²SCAN, with Bader's analysis of the density", "program": "our DFT code", "known_error": "In our tests on over 100 crystals, our DFT code's and VASP's mean charges of an element differed by 0.01 e in the median, and by about 0.3 e at most, in perchlorates, where our DFT code's match a calculation with all the electrons."}, "notes": ["Sites are numbered by element in the order of the structure's list, and are given only where an element's atoms differ by 0.05 e or more.", "A Bader charge is not an oxidation state: in a salt it's usually smaller, and in an alloy it also counts how the atoms share the space.", "Our own script averages the atoms' charges, and gives any maximum of the density on a bond between two like atoms of a non-metal or metalloid to those atoms.", "Electrons between the atoms, as in an electride, count as an atom's unless the density has a maximum there."], "values": {"mean_charges_e": {"Sc": 1.45, "Zr": 1.27, "Ga": -0.68}, "charges_of_unlike_sites_e": {"Ga1": -0.71, "Ga2": -0.66}, "mean_basin_volumes_Å3": {"Sc": 11.9, "Zr": 16.5, "Ga": 19.2}}, "structure": {"cell": {"a": 4.013, "b": 6.618, "c": 7.917}, "sites": [["Sc", "2a", 0, 0, 0], ["Zr", "2b", 0, 0.5, 0.1352], ["Ga", "4d", 0, 0.2045, 0.4146], ["Ga", "4d", 0, 0.3018, 0.7266]], "relaxed_in": "r²SCAN", "starting_structure": "a guess, made by putting other elements into another crystal's structure, and relaxing or resizing it with learned potentials"}, "ground_state": {"method": "r²SCAN", "program": "our DFT code", "energy_above_hull_meV_per_atom": 1, "magnetic_order": "none"}, "run_times": {"this_property": ["Our DFT code, r²SCAN single point with Bader charges (6 atoms, 864 k-points): 35 s on 4 vCPUs (AMD EPYC)."]}}